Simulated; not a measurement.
{"series": "Adsorption of compounds of Al on Si(111), with one H on each top Si atom", "what_changes": "the ligands", "about": "These values are gathered from the members' own records, and the series may have further members that aren't given here. A pair of members is compared in the methods that have both. The methods disagree on it if two put it in opposite orders, each by more than any stated margin, and it's otherwise too close to tell if one is within that margin. Signs are counted likewise. A percentage is null where the mean size is within the margin. Agreement between methods doesn't show that they're right.", "quantities": [{"quantity": "adsorption energy, in eV", "methods_and_checks": ["Plane-wave PAW DFT, with one adsorbate in a periodic slab's cell. A learned potential proposed the poses, r²SCAN+rVV10 relaxed the best, and the other functionals took its lowest structure, which they relaxed again on metals and left as it was elsewhere, so another form may be lower in them. Each value is for the lowest structure found in which the adsorbate stays whole, counted from the clean slab and the free adsorbate, and is negative for binding. A member that reacted in every start, or in effect in its lowest structure, is missing. Reactions weren't searched for and no barrier was calculated, so a member with no remark on a lower product may be only metastable too. Members can also differ in their cell, as each one's coverage shows, and unlike surfaces in their slab's thickness and in how fully they're ended."], "members": [{"member": "AlCl3", "note": "0.9 per nm²; Al partly bonded to the surface's H at 1.83 Å; counted from the monomer, though its vapour can be largely dimers; its class is unchecked against measurements", "r²SCAN+rVV10": -0.62, "rev-vdW-DF2": -0.62, "RPBE-D3": -0.61, "HSE06-D3": -0.82, "ωB97M-V": -0.64}, {"member": "AlMeCl2", "note": "0.9 per nm²; Al partly bonded to the surface's H at 1.91 Å; counted from the monomer, though its vapour can be largely dimers; its class is unchecked against measurements", "r²SCAN+rVV10": -0.51, "rev-vdW-DF2": -0.53, "RPBE-D3": -0.52, "HSE06-D3": -0.7, "ωB97M-V": -0.55}, {"member": "AlHMe2", "note": "0.9 per nm²; Al partly bonded to the surface's H at 1.92 Å; counted from the monomer, though its vapour can be largely dimers; its class is unchecked against measurements", "r²SCAN+rVV10": -0.44, "rev-vdW-DF2": -0.41, "RPBE-D3": -0.38, "HSE06-D3": -0.59, "ωB97M-V": -0.49}, {"member": "AlMe2Cl", "note": "0.9 per nm²; Al partly bonded to the surface's H at 2.01 Å; counted from the monomer, though its vapour can be largely dimers; its class is unchecked against measurements", "r²SCAN+rVV10": -0.44, "rev-vdW-DF2": -0.46, "RPBE-D3": -0.45, "HSE06-D3": -0.61, "ωB97M-V": -0.48}, {"member": "AlMe3", "note": "0.9 per nm²; Al partly bonded to the surface's H at 2.08 Å; counted from the monomer, though its vapour can be largely dimers; its class is unchecked against measurements", "r²SCAN+rVV10": -0.4, "rev-vdW-DF2": -0.42, "RPBE-D3": -0.41, "HSE06-D3": -0.55, "ωB97M-V": -0.45}, {"member": "AlMe2(OiPr)", "note": "0.9 per nm²; Al partly bonded to the surface's H at 2.20 Å; counted from the monomer, though its vapour can be largely dimers; its class is unchecked against measurements", "r²SCAN+rVV10": -0.47, "rev-vdW-DF2": -0.48, "RPBE-D3": -0.47, "HSE06-D3": -0.64, "ωB97M-V": -0.56}, {"member": "AlEt3", "note": "0.9 per nm²; Al partly bonded to the surface's H at 2.13 Å; counted from the monomer, though its vapour can be largely dimers; its class is unchecked against measurements", "r²SCAN+rVV10": -0.56, "rev-vdW-DF2": -0.59, "RPBE-D3": -0.57, "HSE06-D3": -0.75, "ωB97M-V": -0.67}, {"member": "Al(NMe2)3", "note": "0.9 per nm²; no bond to the surface; counted from the monomer, though its vapour can be largely dimers; its class is unchecked against measurements", "r²SCAN+rVV10": -0.61, "rev-vdW-DF2": -0.62, "RPBE-D3": -0.6, "HSE06-D3": -0.76, "ωB97M-V": -0.74}], "agreement": {"margin": 0.05, "all methods": {"on_each_member's_sign": {"agree": 8, "disagree": 0}, "on_each_pair's_order": {"agree": 18, "disagree": 1, "too_close_to_tell": 9}}, "rev-vdW-DF2 against r²SCAN+rVV10": {"on_each_member's_sign": {"agree": 8, "disagree": 0}, "on_each_pair's_order": {"agree": 18, "disagree": 0, "too_close_to_tell": 10}, "mean_difference": -0.01, "mean_absolute_difference_as_percent_of_the_mean_size": 3.5, "mean_absolute_difference_in_changes_between_members_as_percent_of_their_mean_size": 20.1}, "RPBE-D3 against r²SCAN+rVV10": {"on_each_member's_sign": {"agree": 8, "disagree": 0}, "on_each_pair's_order": {"agree": 18, "disagree": 0, "too_close_to_tell": 10}, "mean_difference": 0.005, "mean_absolute_difference_as_percent_of_the_mean_size": 3.0, "mean_absolute_difference_in_changes_between_members_as_percent_of_their_mean_size": 23.7}, "HSE06-D3 against r²SCAN+rVV10": {"on_each_member's_sign": {"agree": 8, "disagree": 0}, "on_each_pair's_order": {"agree": 19, "disagree": 0, "too_close_to_tell": 9}, "mean_difference": -0.171, "mean_absolute_difference_as_percent_of_the_mean_size": 33.8, "mean_absolute_difference_in_changes_between_members_as_percent_of_their_mean_size": 24.0}, "ωB97M-V against r²SCAN+rVV10": {"on_each_member's_sign": {"agree": 8, "disagree": 0}, "on_each_pair's_order": {"agree": 18, "disagree": 0, "too_close_to_tell": 10}, "mean_difference": -0.0663, "mean_absolute_difference_as_percent_of_the_mean_size": 13.1, "mean_absolute_difference_in_changes_between_members_as_percent_of_their_mean_size": 45.5}}}]}